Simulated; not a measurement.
{"formula": "FrScO2", "space_group": "Pna2_1", "property": "effective masses", "method": {"name": "r²SCAN without spin–orbit coupling or phonons, as the bare bands' conductivity masses, averaged over each edge's carriers at 300 K", "program": "The DFT code and BoltzTraP2 26.3.1", "known_error": "In our tests against HSE06 with spin–orbit coupling, r²SCAN's mean masses were 8% off for the electrons of 12 semiconductors and 13% off for the holes of nine, which were mostly too light."}, "notes": ["A carrier's mass is the harmonic mean over directions.", "The distance to the next band is the least at one k-point, among the states within 0.1 eV of the edge.", "The remaining notes are on the crystal's structure and ground state.", "Rough estimates, from structures that learned potentials relaxed, put some other structures of this formula higher, and DFT didn't calculate them.", "Nearly all the compounds of Fr from which the hull is built are copies of like elements' compounds, so a missing competing phase is likelier than usual.", "The gap in r²SCAN is typically 20 to 30% too narrow, by our tests."], "values": {"electron_mass_mₑ": 0.34, "electron_masses_by_direction_mₑ": {"along a": 0.32, "along b": 0.35, "along c": 0.35}, "electron_density_of_states_mass_mₑ": 0.33, "effective_density_of_conduction_states_at_300_K_per_cm3": 4.9e+18, "conduction_bottom_at": "Γ", "distance_to_the_next_conduction_band_eV": 1.35, "hole_mass_mₑ": 2.8, "hole_masses_by_direction_mₑ": {"along c": 2.0, "along b": 2.7, "along a": 4.5}, "hole_density_of_states_mass_mₑ": 4.5, "effective_density_of_valence_states_at_300_K_per_cm3": 2.4e+20, "valence_top_at": "Γ", "distance_to_the_next_valence_band_eV": 0.0}, "structure": {"cell": {"a": 6.353, "b": 8.659, "c": 6.358}, "sites": [["Fr", "4a", 0.061, 0.1217, 0], ["Sc", "4a", 0.0403, 0.6265, 0.0071], ["O", "4a", 0.0069, 0.533, 0.2889], ["O", "4a", 0.1668, 0.2028, 0.4794]], "relaxed_in": "r²SCAN", "starting_structure": "a guess, made by putting other elements into another crystal's structure, with its cell estimated from like compounds, by learned potentials and a fit to DFT's volumes"}, "ground_state": {"method": "r²SCAN", "program": "dft", "energy_above_hull_meV_per_atom": 0, "magnetic_order": "none"}, "run_times": {"this_property": ["r²SCAN single point with band energies, 6 runs (16 atoms, 36 k-points): from 22 s (bands at 36 k-points) to 2.9 min (bands at 204 k-points) on 16 vCPUs, summing to 8.6 min.", "BoltzTraP2, band interpolation and Boltzmann transport (16 atoms, 7 bands, 518 irreducible k-points): 13 s on 4 vCPUs (AMD EPYC).", "Together these used 2.3 vCPU-hours."]}}